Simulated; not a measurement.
{"material": "P6₃/mmc Cr₂AlC(0001) on P6₃mc AlN(11-20)", "family": "metals on semiconductors and insulators", "design": {"substrate": "AlN", "film": "Cr2AlC", "fit": 1}, "method": "One abrupt interface between two stoichiometric slabs in vacuum, at 0 K, with the film strained to the substrate. Indices are on the axes of each space group's standard setting. Each crystal was relaxed beforehand in r²SCAN+rVV10 in VASP. The learned potential PET-MAD ranked its faces and endings, and with D3 chose the arrangement, and but for magnetic metals and some other magnets set the film's thinning and inner displacements and each slab's far face, which DFT holds as they are. r²SCAN+rVV10 in our DFT code (PAW, 480 eV, dipole correction) relaxed up to 6 Å on each side of the interface, and the same atoms of each slab alone, for up to three pairs of endings. The values are those of the pair with the highest work of separation less the cost of its two cuts, which is the potential's less what the bare slabs gain in DFT. Band edges are those of the unstrained bulk crystals in HSE06, plus any spin–orbit shift from r²SCAN in VASP, lined up by the atoms' potentials in each slab's middle, and followed to the interface along any field there.", "check_against_measurements": {"summary": "The barriers were compared with published measurements on 249 pairs, whatever face was measured and with a pair's two barriers related by its measured gap, and were 0.45 eV off for electrons and 0.53 for holes (root mean square), with the largest misses on wide gaps. Their differences between two substrates under one metal beat predicting none, though for electrons only narrowly without the gaps of over 5 eV, but those between two metals on one substrate didn't: they were 0.44 eV off against 0.38, though 70% of those measured at 0.2 eV or more had the right sign. The works were compared with those of 62 pairs, mostly from liquid drops on ceramics or glass and then raised by 28% (the median by which the solid metals' calculated surface energies exceed their liquids' measured surface tensions), and were 0.76 J/m² too high on average, most of all on nitrides, SiC and diamond, and their differences were worse than predicting none (1.04 against 0.54 J/m²). The dipole is unchecked. Where two metals' barriers were calculated to differ by 0.65 eV or more, the measured difference was typically a third of that, so a ranking of metals is the calculation's, and may not hold in real contacts. The 25 electron barriers that were calculated at 0.6 eV or less, with 1.5 eV or more for holes, were 0.5 eV too low on average. About a fifth of the library was added after this comparison: most of its magnets, ordered alloys and semimetals, every crystal of over 24 atoms, and those with Pr, Nd or a noble gas. Eleven electron barriers with those metals, seven of them Cr's, were then 0.77 eV off, or 0.43 without Cr on BN, which was 2.2 eV too low. Three more were stopped unfinished.", "properties": {"electron barrier": {"bar": "missed, with an error in a change of substrate of 0.63 eV, against a bar of 0.40 and 1.31 for predicting no change", "least_change_taken_as_resolved": "0.65 eV"}, "hole barrier": {"bar": "missed, with an error in a change of substrate of 0.80 eV, against a bar of 0.40 and 1.71 for predicting no change", "least_change_taken_as_resolved": "0.8 eV"}}, "failed": {"a barrier's change between two metals on one substrate": "an error of 0.44 eV, against a bar of 0.40 and 0.38 for predicting no change", "work of separation": "an error in a change of 1.04 J/m², against a bar of 0.45 and 0.54 for predicting no change"}}, "known_limit": "Against measurements of liquid metals on crystals with a gap, this method's works of separation did worse than predicting no change. They are those of ideal, clean faces, and can be many times the measured ones, above all on diamond, SiC and nitrides.", "warnings": ["Cr₂AlC is taken to have no magnetic order, and so has no spin here, whether or not r²SCAN would give it a moment.", "Nothing tests how far the two crystals would react in time, or whether this interface could be grown. Other faces, endings or oxygen contents can give very different values."], "substrate": {"formula": "AlN", "space_group": "P6_3mc", "lattice_lengths_A": [3.102, 3.102, 4.972], "face": "(11-20)", "cells_in_the_ending": 1, "outer_planes_before_relaxing": "Al₂N₂, Al₂N₂ at 1.6 Å", "on_the_relaxed_bare_face": "each element's outermost atom lies at a depth of 0.0 Å for N and 0.2 Å for Al", "hse06_gap_eV": 5.64, "r2scan_rvv10_gap_without_spin_orbit_coupling_eV": 4.88, "spin_orbit_coupling_included": false, "bare_ionisation_energy_eV": 6.85, "bare_electron_affinity_eV": 1.2}, "film": {"formula": "Cr2AlC", "space_group": "P6_3/mmc", "lattice_lengths_A": [2.824, 2.824, 12.603], "face": "(0001)", "cells_in_the_ending": 1, "outer_planes_before_relaxing": "Cr, C at 1.1 Å, Cr at 2.1 Å", "on_the_relaxed_bare_face": "each element's outermost atom lies at a depth of 0.0 Å for Cr, 1.0 Å for C and 4.2 Å for Al", "note": "The lattice lengths are the unstrained crystal's, and the bare levels the strained film's.", "bare_work_function_eV": 4.78}, "fit": "4 cells of Cr₂AlC(0001) on 1 of AlN(11-20), with [1-100] along [0001], in 26.7 Å² and 80 atoms; the film is strained by +1.6% and −4.9% in the plane and +0.9% along its normal", "values": {"electron_barrier_eV": 3.04, "hole_barrier_eV": 2.61, "work_of_separation_J_per_m2": 2.93, "shortest_distance_across_A": 2.01, "interface_dipole_eV": 0.54}, "standard_errors": {}, "definitions": {"electron_barrier_eV": "The substrate's conduction edge less the Fermi level.", "hole_barrier_eV": "The Fermi level less the substrate's valence edge.", "work_of_separation_J_per_m2": "The energy to part the interface into two relaxed slabs, with the film still strained.", "shortest_distance_across_A": "The shortest distance between an atom of the substrate and one of the film.", "interface_dipole_eV": "How far joining raises the film's levels against the substrate's, from where a common vacuum level puts them."}, "search": ["the learned potential PET-MAD, with D3's dispersion, relaxed 32 placings of 2 pairs of endings, and has a work of separation of 2.94 J/m² for this one", "AlN ends, before relaxing and in one cell of its face, in Al₂N₂, Al₂N₂ at 1.6 Å", "Cr₂AlC ends, before relaxing and in one cell of its face, in Cr, C at 1.1 Å, Cr at 2.1 Å"], "other_endings": ["in the same DFT with Cr₂AlC ending in Al, Cr at 2.1 Å, which ranks 0.41 J/m² behind: electron barrier 2.67 eV, hole barrier 2.97 eV, dipole +0.67 eV and work of separation 2.48 J/m², with a bare work function of 4.55 eV for Cr₂AlC and Al–N nearest across (its joined cell's furthest atom, of Al, moved 0.18 Å)"], "bonding": "shortest distance across 2.01 Å (Cr–N, the film's atom first); contacts within 1.17 times their covalent radii and 0.7 Å of both atoms' shortest: Cr–N 7.5 per nm² at 2.01–2.08 Å, Cr–Al 15.0 per nm² at 2.49–2.76 Å", "structure": {"cell_A": [[4.972, 0.0, 0.0], [0.0, 5.372, 0.0], [0.0, 0.0, 43.2]], "symbols": "Al Al N N Al Al N N Al Al N N Al Al N N Al Al N N Al Al N N Al Al N N Al Al N N Al Al N N Al Al N N Al Al N N Al Al N N Al Cr C Cr Al Cr C Cr Al Cr C Cr Al Cr C Cr Al Cr C Cr Al Cr C Cr Al Cr C Cr Al Cr C Cr", "substrate_atoms": 48, "positions_from_the_learned_potential_A": [[4.87, 0.73, 6.87], [2.38, 4.64, 6.87], [3.11, 0.9, 6.7], [0.62, 4.48, 6.7], [0.0, 3.57, 8.18], [2.49, 1.8, 8.18], [3.08, 3.58, 8.22], [0.59, 1.79, 8.22], [4.96, 0.89, 9.79], [2.48, 4.48, 9.79], [3.06, 0.91, 9.77], [0.58, 4.47, 9.77], [4.96, 3.58, 11.33], [2.48, 1.79, 11.33], [3.07, 3.58, 11.33], [0.58, 1.79, 11.33], [4.96, 0.9, 12.87], [2.48, 4.48, 12.87], [3.07, 0.9, 12.87], [0.58, 4.48, 12.87], [4.96, 3.58, 14.43], [2.48, 1.79, 14.43], [3.07, 3.58, 14.43], [0.58, 1.79, 14.43], [4.96, 0.9, 15.98], [2.48, 4.48, 15.98], [3.07, 0.9, 15.98], [0.58, 4.48, 15.98], [4.96, 3.58, 17.53], [2.48, 1.79, 17.53], [3.07, 3.58, 17.53], [0.58, 1.79, 17.53], [4.96, 0.89, 19.07], [2.48, 4.48, 19.07], [3.07, 0.89, 19.08], [0.58, 4.48, 19.08], [4.96, 3.58, 20.61], [2.47, 1.79, 20.61], [3.06, 3.58, 20.63], [0.58, 1.79, 20.63], [4.96, 0.9, 22.17], [2.48, 4.47, 22.19], [3.08, 0.87, 22.15], [0.59, 4.5, 22.15], [4.94, 3.57, 23.63], [2.46, 1.79, 23.63], [3.09, 3.54, 23.68], [0.61, 1.83, 23.65], [4.85, 0.58, 36.5], [0.71, 1.92, 34.33], [1.56, 0.58, 33.25], [4.89, 0.58, 32.15], [0.78, 1.93, 30.05], [4.89, 0.61, 27.95], [1.56, 0.61, 26.87], [0.68, 1.89, 25.65], [4.85, 3.27, 36.5], [0.71, 4.61, 34.33], [1.56, 3.27, 33.25], [4.89, 3.27, 32.15], [0.76, 4.61, 30.04], [4.9, 3.24, 27.94], [1.55, 3.25, 26.8], [0.7, 4.63, 25.88], [2.36, 1.92, 36.5], [3.2, 3.27, 34.33], [4.05, 1.92, 33.25], [2.41, 1.92, 32.15], [3.26, 3.27, 30.05], [2.41, 1.95, 27.93], [4.03, 1.94, 26.79], [3.17, 3.33, 25.69], [2.36, 4.61, 36.5], [3.2, 0.58, 34.33], [4.05, 4.61, 33.25], [2.41, 4.61, 32.15], [3.25, 0.59, 30.04], [2.41, 4.6, 27.96], [4.04, 4.6, 26.88], [3.18, 0.57, 25.84]], "relaxed_positions_A": [[4.87, 0.73, 6.87], [2.38, 4.64, 6.87], [3.11, 0.9, 6.7], [0.62, 4.48, 6.7], [0.0, 3.57, 8.18], [2.49, 1.8, 8.18], [3.08, 3.58, 8.22], [0.59, 1.79, 8.22], [4.96, 0.89, 9.79], [2.48, 4.48, 9.79], [3.06, 0.91, 9.77], [0.58, 4.47, 9.77], [4.96, 3.58, 11.33], [2.48, 1.79, 11.33], [3.07, 3.58, 11.33], [0.58, 1.79, 11.33], [4.96, 0.9, 12.87], [2.48, 4.48, 12.87], [3.07, 0.9, 12.87], [0.58, 4.48, 12.87], [4.96, 3.58, 14.43], [2.48, 1.79, 14.43], [3.07, 3.58, 14.43], [0.58, 1.79, 14.43], [4.96, 0.9, 15.98], [2.48, 4.48, 15.98], [3.07, 0.9, 15.98], [0.58, 4.48, 15.98], [4.96, 3.58, 17.53], [2.48, 1.79, 17.53], [3.07, 3.58, 17.53], [0.58, 1.79, 17.53], [4.96, 0.9, 19.08], [2.48, 4.48, 19.09], [3.07, 0.9, 19.08], [0.58, 4.48, 19.08], [4.96, 3.58, 20.63], [2.47, 1.8, 20.62], [3.06, 3.59, 20.66], [0.58, 1.79, 20.62], [4.97, 0.9, 22.18], [2.47, 4.48, 22.23], [3.08, 0.89, 22.16], [0.59, 4.5, 22.16], [4.96, 3.61, 23.68], [2.46, 1.82, 23.64], [3.09, 3.59, 23.77], [0.62, 1.85, 23.64], [4.82, 0.28, 36.47], [0.69, 1.63, 34.29], [1.54, 0.29, 33.22], [4.87, 0.29, 32.12], [0.79, 1.63, 30.04], [4.86, 0.33, 27.96], [1.57, 0.34, 26.83], [0.67, 1.6, 25.63], [4.82, 2.97, 36.47], [0.69, 4.31, 34.29], [1.54, 2.97, 33.22], [4.87, 2.97, 32.12], [0.76, 4.31, 30.02], [4.87, 2.91, 27.93], [1.54, 2.95, 26.79], [0.68, 4.36, 25.95], [2.34, 1.63, 36.47], [3.18, 2.97, 34.29], [4.02, 1.63, 33.22], [2.38, 1.63, 32.12], [3.26, 2.96, 30.03], [2.38, 1.64, 27.89], [4.02, 1.61, 26.74], [3.19, 3.05, 25.77], [2.34, 4.31, 36.47], [3.18, 0.28, 34.29], [4.02, 4.31, 33.22], [2.38, 4.31, 32.12], [3.25, 0.29, 30.03], [2.37, 4.31, 27.94], [4.04, 4.31, 26.94], [3.19, 0.19, 25.74]], "largest_force_eV_per_A": 0.032}, "run_times": ["structure search with the learned potential PET-MAD and D3 (80 atoms): 162 s on 16 vCPUs (AMD EPYC).", "r²SCAN+rVV10 potentials and edges of a bulk crystal in our DFT code (4 atoms): 4 s on 16 vCPUs (AMD EPYC).", "HSE06 band edges of a bulk crystal in our DFT code (4 atoms): 8 s on 16 vCPUs (Intel Xeon).", "r²SCAN+rVV10 relaxation of a slab in our DFT code, 5 runs (32 to 80 atoms): 28 to 341 s each on 16 vCPUs (AMD EPYC).", "r²SCAN+rVV10 single point of a slab in our DFT code, 5 runs (32 to 80 atoms): 17 to 109 s each on 16 vCPUs (AMD EPYC)."]}